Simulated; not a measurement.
{"series": "Thermal ALD on Ru(10-15) from Ru(EtCp)(dmpd)", "what_changes": "the co-reactant", "about": "These values are gathered from the members' own records, and the series may have further members that aren't given here. A pair of members is compared in the methods that have both. The methods disagree on it if two put it in opposite orders, each by more than any stated margin, and it's otherwise too close to tell if one is within that margin. Signs are counted likewise. A percentage is null where the mean size is within the margin. Agreement between methods doesn't show that they're right.", "quantities": [{"quantity": "the lowest temperature at which the film grows, limited or not, in K", "methods_and_checks": ["Our own mean-field simulations of thermal ALD on one face of the film, every 25 °C from 50 to 650 °C, with rate constants from plane-wave DFT: rev-vdW-DF2's structures and vibrations, and each functional's single points. Doses are 10 Pa of the precursor for 2 s and 100 Pa of each co-reactant for 10 s. optB88-vdW is close kin to rev-vdW-DF2, and RPBE has no dispersion, which can give a molecule a false barrier to landing. The model has only the film's own surface and buries free carbon only where a quantity says so, so it can miss the decomposition that ends a real window. It assumes that by-products never return, so that an uphill cycle can run, that a dose of Si or B limits itself, and that just one layer of a compound film can react in a cycle, and mixes freely. It also assumes that H and a co-reactant's own species don't crowd the precursor's, though in DFT's layers they do. Many windows rest on that, so a note gives rev-vdW-DF2's value with shared crowding where it differs. Each cycle has its own list of steps, whose choice can change a carbon-bearing precursor's growth hundreds of times, and decide whether there is any. A full layer can jam, since a step's products need their whole size in it, which can give a false lack of growth. Growth can be very sensitive to those sizes: making one residue 7% smaller cut one cycle's a hundredfold, and giving fragments that differ only in H their own sizes, in place of one, moved some onsets by over 200 K, in several functionals alike. Growth counts as the film's where it's near its composition, the precursor doesn't go on depositing with its residues, and no one foreign solid stays favoured, with over one atom a nm² of its foreign elements on the face, through all the doses (in unlimited growth, the precursor's) of the last cycle, or of most of the last ones where they swing. One usually is after some dose, so a real film may be impure. Growth doesn't count as self-limited where a longer dose of the precursor, or of a co-reactant with Al or Zn, was found to raise the deposit steeply, to several layers. All four functionals put every checked deposition from a halide, a carbonyl or RuO4 too far uphill, by about half of its enthalpy's mean size, so a lack of growth, or etching, may be false even where they agree. This model missed our pass mark against published processes (70% of each outcome right, and temperatures within 50 K, better than guessing their median and 75% in order). So did an earlier version, whose cases guided its changes. It ran at its own doses, on flat faces, and is fitted to no case, but wasn't built blind to any. Growth counted, self-limited or not, at any temperature that the paper tried, unless one foreign solid stayed favoured. The figures are rev-vdW-DF2's. Its new cases are too few for a pass. Of 6 processes that grew the metal, it grew it in 3, but all of those are just old cases with one more dose. In 6 that grew an oxide or a nitride, it grew no metal, but nothing else either. For 7 precursors, its temperatures of decomposition were a mean 219 K from the published ones (42% of the absolute temperature; +162 K with its sign), or 120 K (23%; +40 K) if their carbon can become graphite, against 85 K for guessing their median. Many of the published ones are only upper bounds, and one is disputed. On the old cases, which are no test of the changes, it grew the metal in 19 of the 24 that did (RPBE in 4, and rev-vdW-DF2 in 2 if every adsorbate crowds every other), and wrongly in 3 of the 11 that didn't. It was off by 78 K (16%; +58 K) in 18 lowest reported temperatures of growth, against 47 K for guessing, and by 267 K (50%; +255 K) in 8 of decomposition, or 126 K (24%; +37 K) with graphite, against 86 K. Temperatures outside 50 to 650 °C count as those ends, and without graphite 9 of the 15 precursors didn't decompose below 650 °C. Most of the processes that grew the metal burn the ligands of Ru, Rh or Ir, and none confirms the model's growth from a chloride, or of a silicide or an aluminide. The model also missed our pass mark on published processes for Co, Cu, Ni, Pt, W and four nitrides, with no silicide or aluminide among them. They were listed beforehand, but the model was then changed after runs on closely related cycles, and a few weren't calculated. In rev-vdW-DF2 it grew the metal in 13 of 15 that did (7 if every adsorbate crowds every other, and 4 in RPBE), though two of those were only a Cu precursor's own decomposition. The count stayed at 13 until more of nitrogen's steps were added, which made it 14, but that came after these results had been seen, so the gain is no test. It grew the metal in just 2 of 12 more that had been set aside as poorer tests. It grew a conducting nitride in 2 of 10 that did, and only from 450 °C. Of 28 that gave an oxide, another nitride or nothing, it wrongly grew the conductor in 11 (4 with that crowding), and nothing in 14. With O₂ or O₃ as the only co-reactant, all 12 processes of Co, Cu, Ni and W really gave oxides, but it gave the metal in 7. It was off by a mean 122 K (23% of the absolute temperature; +89 K with its sign) in 11 lowest reported temperatures of growth, most of all on the nitrides, against 79 K for guessing their median. In 11 temperatures of decomposition, many only bounds and none on Cu or Ni, it was off by 264 K (51%; +264 K), or 135 K (26%; +84 K) with graphite, against 66 K. Those figures count as 650 °C the 2 that didn't grow below that, and the 7 that didn't decompose (1 with graphite)."], "members": [{"member": "CH3OH", "note": "None up to 923 K in rev-vdW-DF2, r²SCAN+rVV10, optB88-vdW and RPBE. In the model all sites are alike, and each fragment and top has the best place that was found, so on this face every site can act as the step's edge, and the terraces have no paths of their own. As the precursor lands, a ligand already lets go of much of its hold on the metal, so its binding includes that, and its first barriers aren't those of the whole molecule. Whether a search finds such a form is partly chance, and can make similar precursors' binding differ by over 2 eV. The precursor's carbon has no sink in the model's main runs, so any that stays shuts the face, and limits the growth by assumption. A lack of deposition by the precursor alone, or a window's upper end, is therefore no sign that it's stable. In the other limit, if its carbon can also become graphite with no barrier, which may be too easy, the precursor alone first goes on depositing at 275 °C in rev-vdW-DF2. Only bare C atoms and chains become graphite, so any other fragments can jam the face, and delay that by over 100 K."}, {"member": "H2", "note": "None up to 923 K in rev-vdW-DF2, r²SCAN+rVV10, optB88-vdW and RPBE. The cycles already deposit from 673 K in r²SCAN+rVV10 (solid C) and 623 K in optB88-vdW (solid C), and only the favouring of that solid keeps this from counting. How much of it would form wasn't calculated. In the model all sites are alike, and each fragment and top has the best place that was found, so on this face every site can act as the step's edge, and the terraces have no paths of their own. As the precursor lands, a ligand already lets go of much of its hold on the metal, so its binding includes that, and its first barriers aren't those of the whole molecule. Whether a search finds such a form is partly chance, and can make similar precursors' binding differ by over 2 eV. The precursor's carbon has no sink in the model's main runs, so any that stays shuts the face, and limits the growth by assumption. A lack of deposition by the precursor alone, or a window's upper end, is therefore no sign that it's stable. In the other limit, if its carbon can also become graphite with no barrier, which may be too easy, the precursor alone first goes on depositing at 275 °C in rev-vdW-DF2. Only bare C atoms and chains become graphite, so any other fragments can jam the face, and delay that by over 100 K."}, {"member": "H2O", "note": "With shared crowding, 648 K. At 325 °C rev-vdW-DF2 favours solid C after Ru(EtCp)(dmpd), by 0.04 eV an atom; and RuO2 after H2O, by 0.15 eV an atom. The model keeps such atoms on top, for another dose to remove, so a real film may be less pure, or that solid. In the model all sites are alike, and each fragment and top has the best place that was found, so on this face every site can act as the step's edge, and the terraces have no paths of their own. As the precursor lands, a ligand already lets go of much of its hold on the metal, so its binding includes that, and its first barriers aren't those of the whole molecule. Whether a search finds such a form is partly chance, and can make similar precursors' binding differ by over 2 eV. The precursor's carbon has no sink in the model's main runs, so any that stays shuts the face, and limits the growth by assumption. A lack of deposition by the precursor alone, or a window's upper end, is therefore no sign that it's stable. In the other limit, if its carbon can also become graphite with no barrier, which may be too easy, the precursor alone first goes on depositing at 275 °C in rev-vdW-DF2. Only bare C atoms and chains become graphite, so any other fragments can jam the face, and delay that by over 100 K.", "rev-vdW-DF2": 498.0, "r²SCAN+rVV10": 548.0, "optB88-vdW": 498.0, "RPBE": 598.0}, {"member": "HCOOH", "note": "With shared crowding, 923 K. At 375 °C rev-vdW-DF2 favours solid C after Ru(EtCp)(dmpd), by 0.49 eV an atom. The model keeps such atoms on top, for another dose to remove, so a real film may be less pure, or that solid. In the model all sites are alike, and each fragment and top has the best place that was found, so on this face every site can act as the step's edge, and the terraces have no paths of their own. As the precursor lands, a ligand already lets go of much of its hold on the metal, so its binding includes that, and its first barriers aren't those of the whole molecule. Whether a search finds such a form is partly chance, and can make similar precursors' binding differ by over 2 eV. The precursor's carbon has no sink in the model's main runs, so any that stays shuts the face, and limits the growth by assumption. A lack of deposition by the precursor alone, or a window's upper end, is therefore no sign that it's stable. In the other limit, if its carbon can also become graphite with no barrier, which may be too easy, the precursor alone first goes on depositing at 275 °C in rev-vdW-DF2. Only bare C atoms and chains become graphite, so any other fragments can jam the face, and delay that by over 100 K. At 350 °C in RPBE, where no growth is given, Ru starts to deposit within 200 more cycles, though perhaps not as the pure film. A functional was run so long at one temperature at most, so growth may start late at others too.", "rev-vdW-DF2": 623.0, "r²SCAN+rVV10": 648.0, "optB88-vdW": 648.0, "RPBE": 648.0}, {"member": "N2H4", "note": "With shared crowding, 773 K. The cycles already deposit from 698 K in r²SCAN+rVV10 (solid C) and 673 K in optB88-vdW (solid C), and only the favouring of that solid keeps this from counting. How much of it would form wasn't calculated. At 425 °C rev-vdW-DF2 favours solid C after Ru(EtCp)(dmpd), by 0.46 eV an atom. The model keeps such atoms on top, for another dose to remove, so a real film may be less pure, or that solid. In the model all sites are alike, and each fragment and top has the best place that was found, so on this face every site can act as the step's edge, and the terraces have no paths of their own. As the precursor lands, a ligand already lets go of much of its hold on the metal, so its binding includes that, and its first barriers aren't those of the whole molecule. Whether a search finds such a form is partly chance, and can make similar precursors' binding differ by over 2 eV. The precursor's carbon has no sink in the model's main runs, so any that stays shuts the face, and limits the growth by assumption. A lack of deposition by the precursor alone, or a window's upper end, is therefore no sign that it's stable. In the other limit, if its carbon can also become graphite with no barrier, which may be too easy, the precursor alone first goes on depositing at 275 °C in rev-vdW-DF2. Only bare C atoms and chains become graphite, so any other fragments can jam the face, and delay that by over 100 K. At 425 °C in RPBE the cycles don't settle, but swing, and their mean is given. Such swings need the model's uniform layer, and may not be real.", "rev-vdW-DF2": 698.0, "r²SCAN+rVV10": 723.0, "optB88-vdW": 698.0, "RPBE": 698.0}, {"member": "NH3", "note": "With shared crowding, 898 K. The cycles already deposit from 748 K in rev-vdW-DF2 (solid C) and 723 K in optB88-vdW (solid C), and only the favouring of that solid keeps this from counting. How much of it would form wasn't calculated. In the model all sites are alike, and each fragment and top has the best place that was found, so on this face every site can act as the step's edge, and the terraces have no paths of their own. As the precursor lands, a ligand already lets go of much of its hold on the metal, so its binding includes that, and its first barriers aren't those of the whole molecule. Whether a search finds such a form is partly chance, and can make similar precursors' binding differ by over 2 eV. The precursor's carbon has no sink in the model's main runs, so any that stays shuts the face, and limits the growth by assumption. A lack of deposition by the precursor alone, or a window's upper end, is therefore no sign that it's stable. In the other limit, if its carbon can also become graphite with no barrier, which may be too easy, the precursor alone first goes on depositing at 275 °C in rev-vdW-DF2. Only bare C atoms and chains become graphite, so any other fragments can jam the face, and delay that by over 100 K.", "rev-vdW-DF2": 773.0, "r²SCAN+rVV10": 773.0, "optB88-vdW": 748.0, "RPBE": 698.0}, {"member": "O2", "note": "With shared crowding, 673 K. At 300 °C rev-vdW-DF2 favours solid C after Ru(EtCp)(dmpd), by 0.08 eV an atom; and RuO2 after O2, by 0.68 eV an atom. The model keeps such atoms on top, for another dose to remove, so a real film may be less pure, or that solid. In the model all sites are alike, and each fragment and top has the best place that was found, so on this face every site can act as the step's edge, and the terraces have no paths of their own. As the precursor lands, a ligand already lets go of much of its hold on the metal, so its binding includes that, and its first barriers aren't those of the whole molecule. Whether a search finds such a form is partly chance, and can make similar precursors' binding differ by over 2 eV. The precursor's carbon has no sink in the model's main runs, so any that stays shuts the face, and limits the growth by assumption. A lack of deposition by the precursor alone, or a window's upper end, is therefore no sign that it's stable. In the other limit, if its carbon can also become graphite with no barrier, which may be too easy, the precursor alone first goes on depositing at 275 °C in rev-vdW-DF2. Only bare C atoms and chains become graphite, so any other fragments can jam the face, and delay that by over 100 K. RuO2 or RuO3 leaves as fast as its vapour pressure in the model allows at 550 to 650 °C in rev-vdW-DF2; 600 to 650 °C in r²SCAN+rVV10; 525 to 650 °C in optB88-vdW; 400 to 575 °C in RPBE. That rate is an upper bound, and the pressure can be several powers of ten off, so any etching, onset or end of growth there is unsure. Up to 400 °C the film is etched as RuO4 in only some functionals (250 to 400 °C in RPBE), so that may be their error. Near or below the simulated amounts of O*, DFT's layers rebuild the face or react, so their saturation is unsure, and a real face may go on reacting.", "rev-vdW-DF2": 448.0, "r²SCAN+rVV10": 473.0, "optB88-vdW": 473.0, "RPBE": 448.0}, {"member": "O2 and then H2", "note": "With shared crowding, 548 K. At 275 °C rev-vdW-DF2 favours solid C after Ru(EtCp)(dmpd), by 1.05 eV an atom; and RuO2 after O2, by 0.70 eV an atom. The model keeps such atoms on top, for another dose to remove, so a real film may be less pure, or that solid. In the model all sites are alike, and each fragment and top has the best place that was found, so on this face every site can act as the step's edge, and the terraces have no paths of their own. As the precursor lands, a ligand already lets go of much of its hold on the metal, so its binding includes that, and its first barriers aren't those of the whole molecule. Whether a search finds such a form is partly chance, and can make similar precursors' binding differ by over 2 eV. The precursor's carbon has no sink in the model's main runs, so any that stays shuts the face, and limits the growth by assumption. A lack of deposition by the precursor alone, or a window's upper end, is therefore no sign that it's stable. In the other limit, if its carbon can also become graphite with no barrier, which may be too easy, the precursor alone first goes on depositing at 275 °C in rev-vdW-DF2. Only bare C atoms and chains become graphite, so any other fragments can jam the face, and delay that by over 100 K. RuO2 or RuO3 leaves as fast as its vapour pressure in the model allows at 550 to 650 °C in rev-vdW-DF2; 600 to 650 °C in r²SCAN+rVV10; 525 to 650 °C in optB88-vdW; 400 to 575 °C in RPBE. That rate is an upper bound, and the pressure can be several powers of ten off, so any etching, onset or end of growth there is unsure. At 150 °C in optB88-vdW the cycles don't settle, but swing, and their mean is given. Such swings need the model's uniform layer, and may not be real. Up to 400 °C the film is etched as RuO4 in only some functionals (250 to 400 °C in RPBE), so that may be their error.", "rev-vdW-DF2": 423.0, "r²SCAN+rVV10": 448.0, "optB88-vdW": 448.0, "RPBE": 423.0}, {"member": "O3", "note": "With shared crowding, 673 K. At 300 °C rev-vdW-DF2 favours solid C after Ru(EtCp)(dmpd), by 0.08 eV an atom; and RuO2 after O3, by 0.68 eV an atom. The model keeps such atoms on top, for another dose to remove, so a real film may be less pure, or that solid. In the model all sites are alike, and each fragment and top has the best place that was found, so on this face every site can act as the step's edge, and the terraces have no paths of their own. As the precursor lands, a ligand already lets go of much of its hold on the metal, so its binding includes that, and its first barriers aren't those of the whole molecule. Whether a search finds such a form is partly chance, and can make similar precursors' binding differ by over 2 eV. The precursor's carbon has no sink in the model's main runs, so any that stays shuts the face, and limits the growth by assumption. A lack of deposition by the precursor alone, or a window's upper end, is therefore no sign that it's stable. In the other limit, if its carbon can also become graphite with no barrier, which may be too easy, the precursor alone first goes on depositing at 275 °C in rev-vdW-DF2. Only bare C atoms and chains become graphite, so any other fragments can jam the face, and delay that by over 100 K. RuO2 or RuO3 leaves as fast as its vapour pressure in the model allows at 550 to 650 °C in rev-vdW-DF2; 600 to 650 °C in r²SCAN+rVV10; 525 to 650 °C in optB88-vdW; 400 to 600 °C in RPBE. That rate is an upper bound, and the pressure can be several powers of ten off, so any etching, onset or end of growth there is unsure. Up to 400 °C the film is etched as RuO4 in only some functionals (250 to 400 °C in RPBE), so that may be their error. Near or below the simulated amounts of O*, DFT's layers rebuild the face or react, so their saturation is unsure, and a real face may go on reacting.", "rev-vdW-DF2": 448.0, "r²SCAN+rVV10": 473.0, "optB88-vdW": 473.0, "RPBE": 448.0}, {"member": "O3 and then H2", "note": "With shared crowding, 548 K. At 275 °C rev-vdW-DF2 favours solid C after Ru(EtCp)(dmpd), by 1.05 eV an atom; and RuO2 after O3, by 0.70 eV an atom. The model keeps such atoms on top, for another dose to remove, so a real film may be less pure, or that solid. In the model all sites are alike, and each fragment and top has the best place that was found, so on this face every site can act as the step's edge, and the terraces have no paths of their own. As the precursor lands, a ligand already lets go of much of its hold on the metal, so its binding includes that, and its first barriers aren't those of the whole molecule. Whether a search finds such a form is partly chance, and can make similar precursors' binding differ by over 2 eV. The precursor's carbon has no sink in the model's main runs, so any that stays shuts the face, and limits the growth by assumption. A lack of deposition by the precursor alone, or a window's upper end, is therefore no sign that it's stable. In the other limit, if its carbon can also become graphite with no barrier, which may be too easy, the precursor alone first goes on depositing at 275 °C in rev-vdW-DF2. Only bare C atoms and chains become graphite, so any other fragments can jam the face, and delay that by over 100 K. RuO2 or RuO3 leaves as fast as its vapour pressure in the model allows at 550 to 650 °C in rev-vdW-DF2; 600 to 650 °C in r²SCAN+rVV10; 525 to 650 °C in optB88-vdW; 400 to 600 °C in RPBE. That rate is an upper bound, and the pressure can be several powers of ten off, so any etching, onset or end of growth there is unsure. At 150 °C in optB88-vdW the cycles don't settle, but swing, and their mean is given. Such swings need the model's uniform layer, and may not be real. Up to 400 °C the film is etched as RuO4 in only some functionals (250 to 400 °C in RPBE), so that may be their error.", "rev-vdW-DF2": 423.0, "r²SCAN+rVV10": 448.0, "optB88-vdW": 448.0, "RPBE": 423.0}], "agreement": {"margin": 25.0, "all methods but RPBE": {"on_each_member's_sign": {"agree": 8, "disagree": 0}, "on_each_pair's_order": {"agree": 20, "disagree": 0, "too_close_to_tell": 8}}, "all methods": {"on_each_member's_sign": {"agree": 8, "disagree": 0}, "on_each_pair's_order": {"agree": 19, "disagree": 0, "too_close_to_tell": 9}}, "r²SCAN+rVV10 against rev-vdW-DF2": {"on_each_member's_sign": {"agree": 8, "disagree": 0}, "on_each_pair's_order": {"agree": 22, "disagree": 0, "too_close_to_tell": 6}, "mean_difference": 25.0, "mean_absolute_difference_as_percent_of_the_mean_size": 4.6, "mean_absolute_difference_in_changes_between_members_as_percent_of_their_mean_size": 8.0}, "optB88-vdW against rev-vdW-DF2": {"on_each_member's_sign": {"agree": 8, "disagree": 0}, "on_each_pair's_order": {"agree": 20, "disagree": 0, "too_close_to_tell": 8}, "mean_difference": 12.5, "mean_absolute_difference_as_percent_of_the_mean_size": 3.5, "mean_absolute_difference_in_changes_between_members_as_percent_of_their_mean_size": 12.5}, "RPBE against rev-vdW-DF2": {"on_each_member's_sign": {"agree": 8, "disagree": 0}, "on_each_pair's_order": {"agree": 21, "disagree": 0, "too_close_to_tell": 7}, "mean_difference": 6.25, "mean_absolute_difference_as_percent_of_the_mean_size": 4.6, "mean_absolute_difference_in_changes_between_members_as_percent_of_their_mean_size": 30.7}}}, {"quantity": "the width of the film's window of self-limited growth up to 400 °C, in K (25 for each temperature in it)", "methods_and_checks": ["Our own mean-field simulations of thermal ALD on one face of the film, every 25 °C from 50 to 650 °C, with rate constants from plane-wave DFT: rev-vdW-DF2's structures and vibrations, and each functional's single points. Doses are 10 Pa of the precursor for 2 s and 100 Pa of each co-reactant for 10 s. optB88-vdW is close kin to rev-vdW-DF2, and RPBE has no dispersion, which can give a molecule a false barrier to landing. The model has only the film's own surface and buries free carbon only where a quantity says so, so it can miss the decomposition that ends a real window. It assumes that by-products never return, so that an uphill cycle can run, that a dose of Si or B limits itself, and that just one layer of a compound film can react in a cycle, and mixes freely. It also assumes that H and a co-reactant's own species don't crowd the precursor's, though in DFT's layers they do. Many windows rest on that, so a note gives rev-vdW-DF2's value with shared crowding where it differs. Each cycle has its own list of steps, whose choice can change a carbon-bearing precursor's growth hundreds of times, and decide whether there is any. A full layer can jam, since a step's products need their whole size in it, which can give a false lack of growth. Growth can be very sensitive to those sizes: making one residue 7% smaller cut one cycle's a hundredfold, and giving fragments that differ only in H their own sizes, in place of one, moved some onsets by over 200 K, in several functionals alike. Growth counts as the film's where it's near its composition, the precursor doesn't go on depositing with its residues, and no one foreign solid stays favoured, with over one atom a nm² of its foreign elements on the face, through all the doses (in unlimited growth, the precursor's) of the last cycle, or of most of the last ones where they swing. One usually is after some dose, so a real film may be impure. Growth doesn't count as self-limited where a longer dose of the precursor, or of a co-reactant with Al or Zn, was found to raise the deposit steeply, to several layers. All four functionals put every checked deposition from a halide, a carbonyl or RuO4 too far uphill, by about half of its enthalpy's mean size, so a lack of growth, or etching, may be false even where they agree. This model missed our pass mark against published processes (70% of each outcome right, and temperatures within 50 K, better than guessing their median and 75% in order). So did an earlier version, whose cases guided its changes. It ran at its own doses, on flat faces, and is fitted to no case, but wasn't built blind to any. Growth counted, self-limited or not, at any temperature that the paper tried, unless one foreign solid stayed favoured. The figures are rev-vdW-DF2's. Its new cases are too few for a pass. Of 6 processes that grew the metal, it grew it in 3, but all of those are just old cases with one more dose. In 6 that grew an oxide or a nitride, it grew no metal, but nothing else either. For 7 precursors, its temperatures of decomposition were a mean 219 K from the published ones (42% of the absolute temperature; +162 K with its sign), or 120 K (23%; +40 K) if their carbon can become graphite, against 85 K for guessing their median. Many of the published ones are only upper bounds, and one is disputed. On the old cases, which are no test of the changes, it grew the metal in 19 of the 24 that did (RPBE in 4, and rev-vdW-DF2 in 2 if every adsorbate crowds every other), and wrongly in 3 of the 11 that didn't. It was off by 78 K (16%; +58 K) in 18 lowest reported temperatures of growth, against 47 K for guessing, and by 267 K (50%; +255 K) in 8 of decomposition, or 126 K (24%; +37 K) with graphite, against 86 K. Temperatures outside 50 to 650 °C count as those ends, and without graphite 9 of the 15 precursors didn't decompose below 650 °C. Most of the processes that grew the metal burn the ligands of Ru, Rh or Ir, and none confirms the model's growth from a chloride, or of a silicide or an aluminide. The model also missed our pass mark on published processes for Co, Cu, Ni, Pt, W and four nitrides, with no silicide or aluminide among them. They were listed beforehand, but the model was then changed after runs on closely related cycles, and a few weren't calculated. In rev-vdW-DF2 it grew the metal in 13 of 15 that did (7 if every adsorbate crowds every other, and 4 in RPBE), though two of those were only a Cu precursor's own decomposition. The count stayed at 13 until more of nitrogen's steps were added, which made it 14, but that came after these results had been seen, so the gain is no test. It grew the metal in just 2 of 12 more that had been set aside as poorer tests. It grew a conducting nitride in 2 of 10 that did, and only from 450 °C. Of 28 that gave an oxide, another nitride or nothing, it wrongly grew the conductor in 11 (4 with that crowding), and nothing in 14. With O₂ or O₃ as the only co-reactant, all 12 processes of Co, Cu, Ni and W really gave oxides, but it gave the metal in 7. It was off by a mean 122 K (23% of the absolute temperature; +89 K with its sign) in 11 lowest reported temperatures of growth, most of all on the nitrides, against 79 K for guessing their median. In 11 temperatures of decomposition, many only bounds and none on Cu or Ni, it was off by 264 K (51%; +264 K), or 135 K (26%; +84 K) with graphite, against 66 K. Those figures count as 650 °C the 2 that didn't grow below that, and the 7 that didn't decompose (1 with graphite)."], "members": [{"member": "CH3OH", "note": "In the model all sites are alike, and each fragment and top has the best place that was found, so on this face every site can act as the step's edge, and the terraces have no paths of their own. As the precursor lands, a ligand already lets go of much of its hold on the metal, so its binding includes that, and its first barriers aren't those of the whole molecule. Whether a search finds such a form is partly chance, and can make similar precursors' binding differ by over 2 eV. The precursor's carbon has no sink in the model's main runs, so any that stays shuts the face, and limits the growth by assumption. A lack of deposition by the precursor alone, or a window's upper end, is therefore no sign that it's stable. In the other limit, if its carbon can also become graphite with no barrier, which may be too easy, the precursor alone first goes on depositing at 275 °C in rev-vdW-DF2. Only bare C atoms and chains become graphite, so any other fragments can jam the face, and delay that by over 100 K.", "rev-vdW-DF2": 0.0, "r²SCAN+rVV10": 0.0, "optB88-vdW": 0.0, "RPBE": 0.0}, {"member": "H2", "note": "In the model all sites are alike, and each fragment and top has the best place that was found, so on this face every site can act as the step's edge, and the terraces have no paths of their own. As the precursor lands, a ligand already lets go of much of its hold on the metal, so its binding includes that, and its first barriers aren't those of the whole molecule. Whether a search finds such a form is partly chance, and can make similar precursors' binding differ by over 2 eV. The precursor's carbon has no sink in the model's main runs, so any that stays shuts the face, and limits the growth by assumption. A lack of deposition by the precursor alone, or a window's upper end, is therefore no sign that it's stable. In the other limit, if its carbon can also become graphite with no barrier, which may be too easy, the precursor alone first goes on depositing at 275 °C in rev-vdW-DF2. Only bare C atoms and chains become graphite, so any other fragments can jam the face, and delay that by over 100 K.", "rev-vdW-DF2": 0.0, "r²SCAN+rVV10": 0.0, "optB88-vdW": 0.0, "RPBE": 0.0}, {"member": "H2O", "note": "With shared crowding, 50 K. The precursor's own deposition leaves 75 K of rev-vdW-DF2's window if its carbon can also become graphite with no barrier. At 325 °C rev-vdW-DF2 favours solid C after Ru(EtCp)(dmpd), by 0.04 eV an atom; and RuO2 after H2O, by 0.15 eV an atom. The model keeps such atoms on top, for another dose to remove, so a real film may be less pure, or that solid. In the model all sites are alike, and each fragment and top has the best place that was found, so on this face every site can act as the step's edge, and the terraces have no paths of their own. As the precursor lands, a ligand already lets go of much of its hold on the metal, so its binding includes that, and its first barriers aren't those of the whole molecule. Whether a search finds such a form is partly chance, and can make similar precursors' binding differ by over 2 eV. The precursor's carbon has no sink in the model's main runs, so any that stays shuts the face, and limits the growth by assumption. A lack of deposition by the precursor alone, or a window's upper end, is therefore no sign that it's stable. In the other limit, if its carbon can also become graphite with no barrier, which may be too easy, the precursor alone first goes on depositing at 275 °C in rev-vdW-DF2. Only bare C atoms and chains become graphite, so any other fragments can jam the face, and delay that by over 100 K.", "rev-vdW-DF2": 200.0, "r²SCAN+rVV10": 150.0, "optB88-vdW": 200.0, "RPBE": 100.0}, {"member": "HCOOH", "note": "With shared crowding, 0 K. The precursor's own deposition leaves 0 K of rev-vdW-DF2's window if its carbon can also become graphite with no barrier. At 375 °C rev-vdW-DF2 favours solid C after Ru(EtCp)(dmpd), by 0.49 eV an atom. The model keeps such atoms on top, for another dose to remove, so a real film may be less pure, or that solid. In the model all sites are alike, and each fragment and top has the best place that was found, so on this face every site can act as the step's edge, and the terraces have no paths of their own. As the precursor lands, a ligand already lets go of much of its hold on the metal, so its binding includes that, and its first barriers aren't those of the whole molecule. Whether a search finds such a form is partly chance, and can make similar precursors' binding differ by over 2 eV. The precursor's carbon has no sink in the model's main runs, so any that stays shuts the face, and limits the growth by assumption. A lack of deposition by the precursor alone, or a window's upper end, is therefore no sign that it's stable. In the other limit, if its carbon can also become graphite with no barrier, which may be too easy, the precursor alone first goes on depositing at 275 °C in rev-vdW-DF2. Only bare C atoms and chains become graphite, so any other fragments can jam the face, and delay that by over 100 K. At 350 °C in RPBE, where no growth is given, Ru starts to deposit within 200 more cycles, though perhaps not as the pure film. A functional was run so long at one temperature at most, so growth may start late at others too.", "rev-vdW-DF2": 75.0, "r²SCAN+rVV10": 50.0, "optB88-vdW": 50.0, "RPBE": 50.0}, {"member": "N2H4", "note": "In the model all sites are alike, and each fragment and top has the best place that was found, so on this face every site can act as the step's edge, and the terraces have no paths of their own. As the precursor lands, a ligand already lets go of much of its hold on the metal, so its binding includes that, and its first barriers aren't those of the whole molecule. Whether a search finds such a form is partly chance, and can make similar precursors' binding differ by over 2 eV. The precursor's carbon has no sink in the model's main runs, so any that stays shuts the face, and limits the growth by assumption. A lack of deposition by the precursor alone, or a window's upper end, is therefore no sign that it's stable. In the other limit, if its carbon can also become graphite with no barrier, which may be too easy, the precursor alone first goes on depositing at 275 °C in rev-vdW-DF2. Only bare C atoms and chains become graphite, so any other fragments can jam the face, and delay that by over 100 K. At 425 °C in RPBE the cycles don't settle, but swing, and their mean is given. Such swings need the model's uniform layer, and may not be real.", "rev-vdW-DF2": 0.0, "r²SCAN+rVV10": 0.0, "optB88-vdW": 0.0, "RPBE": 0.0}, {"member": "NH3", "note": "In the model all sites are alike, and each fragment and top has the best place that was found, so on this face every site can act as the step's edge, and the terraces have no paths of their own. As the precursor lands, a ligand already lets go of much of its hold on the metal, so its binding includes that, and its first barriers aren't those of the whole molecule. Whether a search finds such a form is partly chance, and can make similar precursors' binding differ by over 2 eV. The precursor's carbon has no sink in the model's main runs, so any that stays shuts the face, and limits the growth by assumption. A lack of deposition by the precursor alone, or a window's upper end, is therefore no sign that it's stable. In the other limit, if its carbon can also become graphite with no barrier, which may be too easy, the precursor alone first goes on depositing at 275 °C in rev-vdW-DF2. Only bare C atoms and chains become graphite, so any other fragments can jam the face, and delay that by over 100 K.", "rev-vdW-DF2": 0.0, "r²SCAN+rVV10": 0.0, "optB88-vdW": 0.0, "RPBE": 0.0}, {"member": "O2", "note": "With shared crowding, 25 K. The precursor's own deposition leaves 125 K of rev-vdW-DF2's window if its carbon can also become graphite with no barrier. At 300 °C rev-vdW-DF2 favours solid C after Ru(EtCp)(dmpd), by 0.08 eV an atom; and RuO2 after O2, by 0.68 eV an atom. The model keeps such atoms on top, for another dose to remove, so a real film may be less pure, or that solid. In the model all sites are alike, and each fragment and top has the best place that was found, so on this face every site can act as the step's edge, and the terraces have no paths of their own. As the precursor lands, a ligand already lets go of much of its hold on the metal, so its binding includes that, and its first barriers aren't those of the whole molecule. Whether a search finds such a form is partly chance, and can make similar precursors' binding differ by over 2 eV. The precursor's carbon has no sink in the model's main runs, so any that stays shuts the face, and limits the growth by assumption. A lack of deposition by the precursor alone, or a window's upper end, is therefore no sign that it's stable. In the other limit, if its carbon can also become graphite with no barrier, which may be too easy, the precursor alone first goes on depositing at 275 °C in rev-vdW-DF2. Only bare C atoms and chains become graphite, so any other fragments can jam the face, and delay that by over 100 K. RuO2 or RuO3 leaves as fast as its vapour pressure in the model allows at 550 to 650 °C in rev-vdW-DF2; 600 to 650 °C in r²SCAN+rVV10; 525 to 650 °C in optB88-vdW; 400 to 575 °C in RPBE. That rate is an upper bound, and the pressure can be several powers of ten off, so any etching, onset or end of growth there is unsure. Up to 400 °C the film is etched as RuO4 in only some functionals (250 to 400 °C in RPBE), so that may be their error. Near or below the simulated amounts of O*, DFT's layers rebuild the face or react, so their saturation is unsure, and a real face may go on reacting.", "rev-vdW-DF2": 250.0, "r²SCAN+rVV10": 225.0, "optB88-vdW": 225.0, "RPBE": 75.0}, {"member": "O2 and then H2", "note": "With shared crowding, 150 K. The precursor's own deposition leaves 150 K of rev-vdW-DF2's window if its carbon can also become graphite with no barrier. At 275 °C rev-vdW-DF2 favours solid C after Ru(EtCp)(dmpd), by 1.05 eV an atom; and RuO2 after O2, by 0.70 eV an atom. The model keeps such atoms on top, for another dose to remove, so a real film may be less pure, or that solid. In the model all sites are alike, and each fragment and top has the best place that was found, so on this face every site can act as the step's edge, and the terraces have no paths of their own. As the precursor lands, a ligand already lets go of much of its hold on the metal, so its binding includes that, and its first barriers aren't those of the whole molecule. Whether a search finds such a form is partly chance, and can make similar precursors' binding differ by over 2 eV. The precursor's carbon has no sink in the model's main runs, so any that stays shuts the face, and limits the growth by assumption. A lack of deposition by the precursor alone, or a window's upper end, is therefore no sign that it's stable. In the other limit, if its carbon can also become graphite with no barrier, which may be too easy, the precursor alone first goes on depositing at 275 °C in rev-vdW-DF2. Only bare C atoms and chains become graphite, so any other fragments can jam the face, and delay that by over 100 K. RuO2 or RuO3 leaves as fast as its vapour pressure in the model allows at 550 to 650 °C in rev-vdW-DF2; 600 to 650 °C in r²SCAN+rVV10; 525 to 650 °C in optB88-vdW; 400 to 575 °C in RPBE. That rate is an upper bound, and the pressure can be several powers of ten off, so any etching, onset or end of growth there is unsure. At 150 °C in optB88-vdW the cycles don't settle, but swing, and their mean is given. Such swings need the model's uniform layer, and may not be real. Up to 400 °C the film is etched as RuO4 in only some functionals (250 to 400 °C in RPBE), so that may be their error.", "rev-vdW-DF2": 275.0, "r²SCAN+rVV10": 250.0, "optB88-vdW": 250.0, "RPBE": 100.0}, {"member": "O3", "note": "With shared crowding, 25 K. The precursor's own deposition leaves 125 K of rev-vdW-DF2's window if its carbon can also become graphite with no barrier. At 300 °C rev-vdW-DF2 favours solid C after Ru(EtCp)(dmpd), by 0.08 eV an atom; and RuO2 after O3, by 0.68 eV an atom. The model keeps such atoms on top, for another dose to remove, so a real film may be less pure, or that solid. In the model all sites are alike, and each fragment and top has the best place that was found, so on this face every site can act as the step's edge, and the terraces have no paths of their own. As the precursor lands, a ligand already lets go of much of its hold on the metal, so its binding includes that, and its first barriers aren't those of the whole molecule. Whether a search finds such a form is partly chance, and can make similar precursors' binding differ by over 2 eV. The precursor's carbon has no sink in the model's main runs, so any that stays shuts the face, and limits the growth by assumption. A lack of deposition by the precursor alone, or a window's upper end, is therefore no sign that it's stable. In the other limit, if its carbon can also become graphite with no barrier, which may be too easy, the precursor alone first goes on depositing at 275 °C in rev-vdW-DF2. Only bare C atoms and chains become graphite, so any other fragments can jam the face, and delay that by over 100 K. RuO2 or RuO3 leaves as fast as its vapour pressure in the model allows at 550 to 650 °C in rev-vdW-DF2; 600 to 650 °C in r²SCAN+rVV10; 525 to 650 °C in optB88-vdW; 400 to 600 °C in RPBE. That rate is an upper bound, and the pressure can be several powers of ten off, so any etching, onset or end of growth there is unsure. Up to 400 °C the film is etched as RuO4 in only some functionals (250 to 400 °C in RPBE), so that may be their error. Near or below the simulated amounts of O*, DFT's layers rebuild the face or react, so their saturation is unsure, and a real face may go on reacting.", "rev-vdW-DF2": 250.0, "r²SCAN+rVV10": 225.0, "optB88-vdW": 225.0, "RPBE": 75.0}, {"member": "O3 and then H2", "note": "With shared crowding, 150 K. The precursor's own deposition leaves 150 K of rev-vdW-DF2's window if its carbon can also become graphite with no barrier. At 275 °C rev-vdW-DF2 favours solid C after Ru(EtCp)(dmpd), by 1.05 eV an atom; and RuO2 after O3, by 0.70 eV an atom. The model keeps such atoms on top, for another dose to remove, so a real film may be less pure, or that solid. In the model all sites are alike, and each fragment and top has the best place that was found, so on this face every site can act as the step's edge, and the terraces have no paths of their own. As the precursor lands, a ligand already lets go of much of its hold on the metal, so its binding includes that, and its first barriers aren't those of the whole molecule. Whether a search finds such a form is partly chance, and can make similar precursors' binding differ by over 2 eV. The precursor's carbon has no sink in the model's main runs, so any that stays shuts the face, and limits the growth by assumption. A lack of deposition by the precursor alone, or a window's upper end, is therefore no sign that it's stable. In the other limit, if its carbon can also become graphite with no barrier, which may be too easy, the precursor alone first goes on depositing at 275 °C in rev-vdW-DF2. Only bare C atoms and chains become graphite, so any other fragments can jam the face, and delay that by over 100 K. RuO2 or RuO3 leaves as fast as its vapour pressure in the model allows at 550 to 650 °C in rev-vdW-DF2; 600 to 650 °C in r²SCAN+rVV10; 525 to 650 °C in optB88-vdW; 400 to 600 °C in RPBE. That rate is an upper bound, and the pressure can be several powers of ten off, so any etching, onset or end of growth there is unsure. At 150 °C in optB88-vdW the cycles don't settle, but swing, and their mean is given. Such swings need the model's uniform layer, and may not be real. Up to 400 °C the film is etched as RuO4 in only some functionals (250 to 400 °C in RPBE), so that may be their error.", "rev-vdW-DF2": 275.0, "r²SCAN+rVV10": 250.0, "optB88-vdW": 250.0, "RPBE": 100.0}], "agreement": {"margin": 25.0, "all methods but RPBE": {"on_each_member's_sign": {"agree": 6, "disagree": 0, "too_close_to_tell": 4}, "on_each_pair's_order": {"agree": 31, "disagree": 0, "too_close_to_tell": 14}}, "all methods": {"on_each_member's_sign": {"agree": 6, "disagree": 0, "too_close_to_tell": 4}, "on_each_pair's_order": {"agree": 27, "disagree": 0, "too_close_to_tell": 18}}, "r²SCAN+rVV10 against rev-vdW-DF2": {"on_each_member's_sign": {"agree": 6, "disagree": 0, "too_close_to_tell": 4}, "on_each_pair's_order": {"agree": 33, "disagree": 0, "too_close_to_tell": 12}, "mean_difference": -17.5, "mean_absolute_difference_as_percent_of_the_mean_size": 13.2, "mean_absolute_difference_in_changes_between_members_as_percent_of_their_mean_size": 12.6}, "optB88-vdW against rev-vdW-DF2": {"on_each_member's_sign": {"agree": 6, "disagree": 0, "too_close_to_tell": 4}, "on_each_pair's_order": {"agree": 31, "disagree": 0, "too_close_to_tell": 14}, "mean_difference": -12.5, "mean_absolute_difference_as_percent_of_the_mean_size": 9.4, "mean_absolute_difference_in_changes_between_members_as_percent_of_their_mean_size": 9.6}, "RPBE against rev-vdW-DF2": {"on_each_member's_sign": {"agree": 6, "disagree": 0, "too_close_to_tell": 4}, "on_each_pair's_order": {"agree": 27, "disagree": 0, "too_close_to_tell": 18}, "mean_difference": -82.5, "mean_absolute_difference_as_percent_of_the_mean_size": 62.3, "mean_absolute_difference_in_changes_between_members_as_percent_of_their_mean_size": 65.5}}}]}